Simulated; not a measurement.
{"series": "Ordered monolayers: R = biphenyl-4-yl; R–PO(OH)₂ → RPO₃H* + H*", "what_changes": "the face", "about": "These values are gathered from the members' own records, and the series may have further members that aren't given here. A pair of members is compared in the methods that have both. The methods disagree on it if two put it in opposite orders, each by more than any stated margin, and it's otherwise too close to tell if one is within that margin. Signs are counted likewise. A percentage is null where the mean size is within the margin. Agreement between methods doesn't show that they're right.", "quantities": [{"quantity": "the energy of the equation, per molecule, in eV", "methods_and_checks": ["Plane-wave PAW DFT in VASP 6.6.1, at 0 K with no vibrations. rev-vdW-DF2 relaxed the structures, and r²SCAN+rVV10, optB88-vdW and BEEF-vdW are single points on those. Each member's value is that of its density nearest to close packing, of up to three, leaving out any so crowded that a sparser layer is over 0.1 eV lower per molecule and lower even per area, and if possible any with an unbound molecule. Its note gives that density, which also moves its values. These calculations missed our marks against measured monolayers, as their changes of work function are off by 69 to 87%, mostly too negative, and their energies are unchecked. A second, harder search of 55 random layers found a packing over 0.1 eV lower for 3 of them, by up to 0.3 eV (16%). It moved their changes of work function, which depend strongly on the packing, by about 0.14 eV (12%) on average, and by up to 1.6 eV."], "members": [{"member": "bare AlN(10-10)", "note": "At 4.32 molecules per nm². Protons moved as it relaxed. In each cell the molecules have given 4 to the face, where by the equation they give 2. The values are of the relaxed structure. The molecules have pulled 1 Al a cell out of the face, so they may go on to etch it.", "rev-vdW-DF2": -6.11, "r²SCAN+rVV10": -6.56, "optB88-vdW": -6.6, "BEEF-vdW": -5.65}, {"member": "bare Cu₂O(111)", "note": "At 3.23 molecules per nm². One of the face's Cu has moved by 1.5 Å under the layer, and the values include that change of the face.", "rev-vdW-DF2": -2.8, "r²SCAN+rVV10": -3.02, "optB88-vdW": -3.21, "BEEF-vdW": -2.48}, {"member": "bare GaN(10-10)", "note": "At 4.06 molecules per nm². Protons moved as it relaxed. In each cell the molecules have given 3 to the face, where by the equation they give 2. The values are of the relaxed structure.", "rev-vdW-DF2": -4.92, "r²SCAN+rVV10": -5.32, "optB88-vdW": -5.37, "BEEF-vdW": -4.44}, {"member": "bare anatase TiO₂(101)", "note": "At 3.45 molecules per nm².", "rev-vdW-DF2": -2.77, "r²SCAN+rVV10": -3.03, "optB88-vdW": -3.19, "BEEF-vdW": -2.18}, {"member": "bare monoclinic HfO₂(-111)", "note": "At 4.58 molecules per nm².", "rev-vdW-DF2": -3.15, "r²SCAN+rVV10": -3.48, "optB88-vdW": -3.56, "BEEF-vdW": -2.3}, {"member": "bare monoclinic HfO₂(001)", "note": "At 3.79 molecules per nm². One of the face's O has moved by 0.8 Å under the layer, and the values include that change of the face.", "rev-vdW-DF2": -3.97, "r²SCAN+rVV10": -4.38, "optB88-vdW": -4.41, "BEEF-vdW": -3.01}, {"member": "bare monoclinic WO₃(001)", "note": "At 3.69 molecules per nm². Protons moved as it relaxed. In each cell the molecules have given none to the face, where by the equation they give 2. The values are of the relaxed structure.", "rev-vdW-DF2": -2.59, "r²SCAN+rVV10": -2.78, "optB88-vdW": -2.99, "BEEF-vdW": -1.85}, {"member": "bare monoclinic ZrO₂(-111)", "note": "At 4.51 molecules per nm². A proton has passed between the cell's heads, which hold 0 and 2 acidic H, so the equation gives only their average form.", "rev-vdW-DF2": -3.05, "r²SCAN+rVV10": -3.36, "optB88-vdW": -3.46, "BEEF-vdW": -2.11}, {"member": "bare rutile SnO₂(110)", "note": "At 3.11 molecules per nm². A proton has passed between the cell's heads, which hold 0 and 2 acidic H, so the equation gives only their average form.", "rev-vdW-DF2": -3.81, "r²SCAN+rVV10": -4.3, "optB88-vdW": -4.19, "BEEF-vdW": -3.22}, {"member": "bare rutile TiO₂(110)", "note": "At 3.49 molecules per nm². Protons moved as it relaxed. In each cell the molecules have given 1 to the face, where by the equation they give 2. The values are of the relaxed structure.", "rev-vdW-DF2": -2.98, "r²SCAN+rVV10": -3.27, "optB88-vdW": -3.4, "BEEF-vdW": -2.23}, {"member": "bare wurtzite ZnO(10-10)", "note": "At 3.98 molecules per nm². Protons moved as it relaxed. In each cell the molecules have given 3 to the face, where by the equation they give 2. The values are of the relaxed structure.", "rev-vdW-DF2": -3.55, "r²SCAN+rVV10": -3.87, "optB88-vdW": -3.97, "BEEF-vdW": -3.09}, {"member": "bare α-Al₂O₃(0001)", "note": "At 5.11 molecules per nm². Protons moved as it relaxed. In each cell the molecules have given 4 to the face, where by the equation they give 2. The values are of the relaxed structure. One of the face's Al has moved by 2.0 Å under the layer, and the values include that change of the face.", "rev-vdW-DF2": -4.0, "r²SCAN+rVV10": -4.36, "optB88-vdW": -4.47, "BEEF-vdW": -3.1}], "agreement": {"margin": 0.1, "all methods": {"on_each_member's_sign": {"agree": 12, "disagree": 0}, "on_each_pair's_order": {"agree": 52, "disagree": 5, "too_close_to_tell": 9}}, "r²SCAN+rVV10 against rev-vdW-DF2": {"on_each_member's_sign": {"agree": 12, "disagree": 0}, "on_each_pair's_order": {"agree": 60, "disagree": 0, "too_close_to_tell": 6}, "mean_difference": -0.336, "mean_absolute_difference_as_percent_of_the_mean_size": 9.2, "mean_absolute_difference_in_changes_between_members_as_percent_of_their_mean_size": 9.6}, "optB88-vdW against rev-vdW-DF2": {"on_each_member's_sign": {"agree": 12, "disagree": 0}, "on_each_pair's_order": {"agree": 62, "disagree": 0, "too_close_to_tell": 4}, "mean_difference": -0.427, "mean_absolute_difference_as_percent_of_the_mean_size": 11.7, "mean_absolute_difference_in_changes_between_members_as_percent_of_their_mean_size": 3.1}, "BEEF-vdW against rev-vdW-DF2": {"on_each_member's_sign": {"agree": 12, "disagree": 0}, "on_each_pair's_order": {"agree": 52, "disagree": 5, "too_close_to_tell": 9}, "mean_difference": 0.67, "mean_absolute_difference_as_percent_of_the_mean_size": 18.4, "mean_absolute_difference_in_changes_between_members_as_percent_of_their_mean_size": 22.8}}}, {"quantity": "the change of work function, in eV", "methods_and_checks": ["Plane-wave PAW DFT in VASP 6.6.1, at 0 K with no vibrations. rev-vdW-DF2 relaxed the structures, and r²SCAN+rVV10, optB88-vdW and BEEF-vdW are single points on those. Each member's value is that of its density nearest to close packing, of up to three, leaving out any so crowded that a sparser layer is over 0.1 eV lower per molecule and lower even per area, and if possible any with an unbound molecule. Its note gives that density, which also moves its values. These calculations missed our marks against measured monolayers, as their changes of work function are off by 69 to 87%, mostly too negative, and their energies are unchecked. A second, harder search of 55 random layers found a packing over 0.1 eV lower for 3 of them, by up to 0.3 eV (16%). It moved their changes of work function, which depend strongly on the packing, by about 0.14 eV (12%) on average, and by up to 1.6 eV."], "members": [{"member": "bare AlN(10-10)", "note": "At 4.32 molecules per nm². Protons moved as it relaxed. In each cell the molecules have given 4 to the face, where by the equation they give 2. The values are of the relaxed structure. The molecules have pulled 1 Al a cell out of the face, so they may go on to etch it.", "rev-vdW-DF2": -1.46, "r²SCAN+rVV10": -1.42, "optB88-vdW": -1.46, "BEEF-vdW": -1.33}, {"member": "bare Cu₂O(111)", "note": "At 3.23 molecules per nm². One of the face's Cu has moved by 1.5 Å under the layer, and the values include that change of the face.", "rev-vdW-DF2": -0.79, "r²SCAN+rVV10": -0.79, "optB88-vdW": -0.79, "BEEF-vdW": -0.67}, {"member": "bare GaN(10-10)", "note": "At 4.06 molecules per nm². Protons moved as it relaxed. In each cell the molecules have given 3 to the face, where by the equation they give 2. The values are of the relaxed structure.", "rev-vdW-DF2": 0.1, "r²SCAN+rVV10": 0.21, "optB88-vdW": 0.12, "BEEF-vdW": 0.29}, {"member": "bare anatase TiO₂(101)", "note": "At 3.45 molecules per nm².", "rev-vdW-DF2": -1.62, "r²SCAN+rVV10": -1.6, "optB88-vdW": -1.62, "BEEF-vdW": -1.54}, {"member": "bare monoclinic HfO₂(-111)", "note": "At 4.58 molecules per nm².", "rev-vdW-DF2": -1.61, "r²SCAN+rVV10": -1.56, "optB88-vdW": -1.6, "BEEF-vdW": -1.5}, {"member": "bare monoclinic HfO₂(001)", "note": "At 3.79 molecules per nm². One of the face's O has moved by 0.8 Å under the layer, and the values include that change of the face.", "rev-vdW-DF2": -2.2, "r²SCAN+rVV10": -2.24, "optB88-vdW": -2.21, "BEEF-vdW": -2.16}, {"member": "bare monoclinic WO₃(001)", "note": "At 3.69 molecules per nm². Protons moved as it relaxed. In each cell the molecules have given none to the face, where by the equation they give 2. The values are of the relaxed structure.", "rev-vdW-DF2": -2.2, "r²SCAN+rVV10": -2.22, "optB88-vdW": -2.21, "BEEF-vdW": -2.2}, {"member": "bare monoclinic ZrO₂(-111)", "note": "At 4.51 molecules per nm². A proton has passed between the cell's heads, which hold 0 and 2 acidic H, so the equation gives only their average form.", "rev-vdW-DF2": -1.36, "r²SCAN+rVV10": -1.31, "optB88-vdW": -1.35, "BEEF-vdW": -1.25}, {"member": "bare rutile SnO₂(110)", "note": "At 3.11 molecules per nm². A proton has passed between the cell's heads, which hold 0 and 2 acidic H, so the equation gives only their average form.", "rev-vdW-DF2": -1.85, "r²SCAN+rVV10": -1.9, "optB88-vdW": -1.86, "BEEF-vdW": -1.79}, {"member": "bare rutile TiO₂(110)", "note": "At 3.49 molecules per nm². Protons moved as it relaxed. In each cell the molecules have given 1 to the face, where by the equation they give 2. The values are of the relaxed structure.", "rev-vdW-DF2": -1.79, "r²SCAN+rVV10": -1.82, "optB88-vdW": -1.79, "BEEF-vdW": -1.74}, {"member": "bare wurtzite ZnO(10-10)", "note": "At 3.98 molecules per nm². Protons moved as it relaxed. In each cell the molecules have given 3 to the face, where by the equation they give 2. The values are of the relaxed structure.", "rev-vdW-DF2": -0.57, "r²SCAN+rVV10": -0.47, "optB88-vdW": -0.56, "BEEF-vdW": -0.41}, {"member": "bare α-Al₂O₃(0001)", "note": "At 5.11 molecules per nm². Protons moved as it relaxed. In each cell the molecules have given 4 to the face, where by the equation they give 2. The values are of the relaxed structure. One of the face's Al has moved by 2.0 Å under the layer, and the values include that change of the face.", "rev-vdW-DF2": -0.26, "r²SCAN+rVV10": -0.13, "optB88-vdW": -0.25, "BEEF-vdW": -0.13}], "agreement": {"margin": 0.3, "all methods": {"on_each_member's_sign": {"agree": 10, "disagree": 0, "too_close_to_tell": 2}, "on_each_pair's_order": {"agree": 52, "disagree": 0, "too_close_to_tell": 14}}, "r²SCAN+rVV10 against rev-vdW-DF2": {"on_each_member's_sign": {"agree": 10, "disagree": 0, "too_close_to_tell": 2}, "on_each_pair's_order": {"agree": 53, "disagree": 0, "too_close_to_tell": 13}, "mean_difference": 0.03, "mean_absolute_difference_as_percent_of_the_mean_size": 4.0, "mean_absolute_difference_in_changes_between_members_as_percent_of_their_mean_size": 8.3}, "optB88-vdW against rev-vdW-DF2": {"on_each_member's_sign": {"agree": 10, "disagree": 0, "too_close_to_tell": 2}, "on_each_pair's_order": {"agree": 53, "disagree": 0, "too_close_to_tell": 13}, "mean_difference": 0.0025, "mean_absolute_difference_as_percent_of_the_mean_size": 0.6, "mean_absolute_difference_in_changes_between_members_as_percent_of_their_mean_size": 1.3}, "BEEF-vdW against rev-vdW-DF2": {"on_each_member's_sign": {"agree": 10, "disagree": 0, "too_close_to_tell": 2}, "on_each_pair's_order": {"agree": 52, "disagree": 0, "too_close_to_tell": 14}, "mean_difference": 0.0983, "mean_absolute_difference_as_percent_of_the_mean_size": 7.5, "mean_absolute_difference_in_changes_between_members_as_percent_of_their_mean_size": 7.3}}}]}